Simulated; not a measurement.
{"reaction": "WOCl4 + CH3SH → WO(CH3S)Cl3 + HCl", "what": "Protolysis in the gas: the CH3S of CH3SH takes the place of Cl on W, and that leaves with its H.", "about": "One reaction of two uncharged molecules in the gas. The first is a precursor for atomic layer or chemical vapour deposition, a fragment of one or the product of its earlier exchanges, and the other a co-reactant, etchant, by-product or radical that it may meet. Such reactions run where doses overlap, and are only analogues of those on a surface. The reaction was listed by rule, so the same pair may react faster in another way, and its molecules may never have been made. Each is taken as a monomer, though some, such as BH3 and many of Al's, dimerise. Formulas show which atoms are joined, and no multiple bonds.", "method": {"program": "PySCF 2.15.1, in Gaussian basis sets with density fitting. Elements beyond Kr have scalar-relativistic core potentials, and lighter ones no relativity.", "search": "The learned potential OrbMol-v2 searched each molecule's shapes, conformers and spins. It sought the path from random guesses with the bonds half made, and by drawing the free molecules together, and followed each saddle down on both sides. Isomers of one complex are taken to interconvert freely.", "structures": "The lowest few forms of each molecule and the lowest path's saddles were relaxed in ωB97X-D3(BJ), in def2-TZVP with def2-SVP on C and H. So were that path's intermediates, and the reactants' complex and the deepest one where the potential binds them by over 34 kJ/mol, in one whole spin. That functional also gave the harmonic vibrations (by finite differences), the dipoles, the Mayer bond orders and the Hirshfeld charges, whose free atoms are spherical, spin-restricted Hartree–Fock ones.", "energies": "Single points on those structures in def2-TZVPD, with no counterpoise correction. ωB97M-V is the main method, and each molecule has the spin that is lowest in it. Open shells are unrestricted, and so is a singlet saddle, pair's complex or molecule with a partly filled d shell, where ωB97X-D3(BJ) finds that lower. Those states were tested for stability only in that functional, from which the others start. The d⁰ molecules of Cr, Ru and Os were tested too, unless a doubt says otherwise, but are taken as open shells only where all four functionals prefer that by 8 kJ/mol or more, since exact exchange favours it. Other singlet molecules are restricted and untested. r²SCAN has no exact exchange, and usually puts barriers too low. Spin–orbit coupling is left out, but for the levels of free O, OH and halogen atoms, which are from separate first-order PBE0 runs in our DFT code.", "CCSD(T)": "On restricted Hartree–Fock orbitals with a frozen core, in def2-TZVPP, plus MP2's change on going to def2-QZVPP. It isn't extrapolated to a complete basis. Transition metals' outer s and p shells, and the d shells of Ga to Br and In to I, are correlated in these valence bases with no counterpoise correction, which overbinds their saddles and complexes (by up to 26 kJ/mol, or 39%, in a few tests in MP2).", "thermal_terms": "Ideal gases at 1 bar, of rigid rotors with unscaled harmonic vibrations, each in one conformer. The entropy of modes under about 100 cm⁻¹ is damped by Grimme's formula. All the methods share these terms.", "rates": "Transition-state theory from the free reactants over each saddle, with Eckart's tunnelling. That is in series with their meeting, as hard spheres 5 Å across, and with the products' parting, by detailed balance with such a meeting (or for a single product, with its falling apart at kT/h). They're forward rates, in the limit of high pressure, with any complex in a steady state. An error of 10 kJ/mol changes one eightfold at 300 °C. The shared entropies' error can be tenfold too, and isn't in the spread."}, "known_errors": ["Against measurements on small molecules, ωB97M-V missed three of our five marks. Its reaction enthalpies are off by 7 kJ/mol on average (8%) in 27 cases with no transition metal, which passed, and by 20 (24%) in 14 with one, which missed. Its 16 rates of abstraction are off threefold on average, which passed. Its 12 other rates are off twentyfold, and their changes between like cases by 106%, which missed. The worst are its only two of transition metals: Ti(NMe2)4 with NH3 is ten million times too slow, for no known reason, and Fe(CO)4 with H2, which changes spin, 20,000 times too fast. Its 20 activation energies are off by 7 kJ/mol (42%), which missed. In that order CCSD(T), which lacks that Ti case, is off by 6%, 16%, elevenfold, eightfold and 21%. Four more cases have no calculated rate. Nearly all the rates are of silanes and germanes, and none is of Mo, W, Ru, Rh or Ir, nor of an exchange between centres, a silylation, an addition to an oxo or a transfer of O.", "In 47 random cases with a rate, most of them small, a separate search from other random starts gave one over ten times higher in 1 (2%), by 300,000 times, and over ten times lower in 2.", "DFT refines only the potential's lowest saddle for a stage, unless that fails. "], "molecules": {"WOCl4": {"spin": "singlet", "reacting_bonds": ["W–Cl 2.28 Å, order 1.10"], "charges_e": ["W +0.69"], "dipole_D": 0.46, "symmetry_number": 4}, "CH3SH": {"spin": "singlet", "reacting_bonds": ["H–S 1.34 Å, order 0.98"], "dipole_D": 1.59, "symmetry_number": 1}, "WO(CH3S)Cl3": {"spin": "singlet", "reacting_bonds": ["W–S 2.30 Å, order 1.34"], "charges_e": ["W +0.63"], "dipole_D": 3.68, "symmetry_number": 1}, "HCl": {"spin": "singlet", "reacting_bonds": ["H–Cl 1.28 Å, order 0.99"], "dipole_D": 1.26, "symmetry_number": 1}}, "reaction_enthalpy_at_298_K_kJ_mol": {"ωB97M-V": 12.5, "PW6B95-D3(BJ)": 7.2, "PBE0-D3(BJ)": 5.1, "r²SCAN-D4": 9.3, "CCSD(T)": 2.0, "range": "10.5 kJ/mol, of values near zero", "signs": "too near zero to tell"}, "of_which_zero_point_kJ_mol": -3.8, "reaction_entropy_at_298_K_J_mol_K": -14.6, "ωB97M-V_reaction_free_energy_at_1_bar_kJ_mol": {"100 °C": 18.2, "200 °C": 20.0, "300 °C": 21.6, "400 °C": 23.2}, "paths": [{"whole_spin": "singlet", "tries": 192, "path": "The lowest found. A lower one may exist.", "stages": [{"saddle_between": "the reactants' complex and the products' complex, by descents in DFT", "imaginary_mode_cm-1": "604i", "enthalpy_over_the_free_reactants_at_298_K_kJ_mol": {"ωB97M-V": 18.5, "PW6B95-D3(BJ)": 11.9, "PBE0-D3(BJ)": 2.0, "r²SCAN-D4": 3.3, "CCSD(T)": 12.8, "range": "16.5 kJ/mol, 170% of their mean size", "signs": "too near zero to tell"}, "of_which_zero_point_kJ_mol": -4.0, "entropy_at_298_K_J_mol_K": -169.3, "parting": ["W–Cl 2.76 Å, order 0.44", "H–S 1.65 Å, order 0.43"], "forming": ["W–S 2.50 Å, order 0.76", "H–Cl 1.53 Å, order 0.49"], "charge_on_the_first_reactants_atoms_e": -0.1, "structure_Å": "W 0.00 0.00 0.00; Cl 1.43 -1.51 -0.88; Cl 1.63 1.38 0.80; Cl 0.52 1.40 -2.32; Cl -1.81 -0.69 -1.19; O -0.44 -0.69 1.45; C -2.80 2.16 -0.55; H -3.22 3.16 -0.44; H -3.42 1.44 0.01; H -2.78 1.88 -1.61; S -1.14 2.22 0.14; H -0.28 2.18 -1.28"}], "lowest_complexes_found": [{"what": "the reactants' complex", "enthalpy_over_the_free_reactants_at_298_K_kJ_mol": {"ωB97M-V": -57.4, "PW6B95-D3(BJ)": -58.5, "PBE0-D3(BJ)": -58.6, "r²SCAN-D4": -53.6, "range": "5.0 kJ/mol, 9% of their mean size", "signs": "agree"}, "entropy_at_298_K_J_mol_K": -154.8, "parting": ["W–Cl 2.30 Å, order 1.06", "H–S 1.34 Å, order 0.95"], "forming": ["W–S 2.81 Å, order 0.41", "H–Cl 2.97 Å, order 0.00"], "charge_on_the_first_reactants_atoms_e": -0.19}]}], "rates": {"°C": [100, 200, 300, 400], "log10_rate_constant_cm3_per_molecule_and_s": {"ωB97M-V": [-17.8, -17.1, -16.6, -16.2], "PW6B95-D3(BJ)": [-16.8, -16.3, -16.0, -15.7], "PBE0-D3(BJ)": [-15.5, -15.2, -15.0, -14.9], "r²SCAN-D4": [-15.7, -15.5, -15.2, -15.0], "CCSD(T)": [-17.0, -16.4, -16.0, -15.7], "range": [2.3, 1.9, 1.6, 1.3]}, "ωB97M-V_log10_chance_per_collision": [-8.3, -7.6, -7.2, -6.8], "ωB97M-V_limited_at_300_°C_by": "a saddle", "ωB97M-V_tunnelling_factor_at_the_highest_saddle": [1.3, 1.2, 1.1, 1.1]}, "run_times": ["search over shapes, conformers and spins, with the learned potential OrbMol-v2, 4 runs (2 to 10 atoms): 10 to 37 s each on 4 vCPUs (AMD EPYC).", "ωB97X-D3(BJ) relaxations and vibrations, and single points in four functionals, in PySCF, 2 runs (6 to 10 atoms): 356 to 1,390 s each on 8 vCPUs (AMD EPYC).", "ωB97X-D3(BJ) relaxations and vibrations, and single points in four functionals, in PySCF, 2 runs (2 to 6 atoms): 8 to 39 s each on 4 vCPUs (AMD EPYC).", "search for a reaction's path, with the learned potential OrbMol-v2, 2 runs (12 atoms): 239 to 641 s each on 16 vCPUs (AMD EPYC, Intel Xeon).", "ωB97X-D3(BJ) saddle search and vibrations, and single points in four functionals, in PySCF (12 atoms): 4,719 s on 8 vCPUs (AMD EPYC).", "ωB97X-D3(BJ) relaxation of a complex, its vibrations, and single points in four functionals, in PySCF (12 atoms): 1,244 s on 8 vCPUs (AMD EPYC).", "CCSD(T) in a triple-zeta basis, and MP2 in that and a quadruple-zeta one, in PySCF (12 atoms): 3,021 s on 32 vCPUs (AMD EPYC).", "CCSD(T) in a triple-zeta basis, and MP2 in that and a quadruple-zeta one, in PySCF (6 atoms): 892 s on 8 vCPUs (AMD EPYC).", "CCSD(T) in a triple-zeta basis, and MP2 in that and a quadruple-zeta one, in PySCF, 2 runs (2 to 6 atoms): 4 to 28 s each on 4 vCPUs (AMD EPYC).", "CCSD(T) in a triple-zeta basis, and MP2 in that and a quadruple-zeta one, in PySCF (10 atoms): 2,390 s on 16 vCPUs (Intel Xeon)."]}